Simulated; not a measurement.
{"formula": "Ti2Au3", "space_group": "P4/nmm", "property": "Bader charges", "method": {"name": "r²SCAN, with Bader's analysis of the density", "program": "our DFT code", "known_error": "In our tests on over 100 crystals, our DFT code's and VASP's mean charges of an element differed by 0.01 e in the median, and by about 0.3 e at most, in perchlorates, where our DFT code's match a calculation with all the electrons."}, "notes": ["Sites are numbered by element in the order of the structure's list, and are given only where an element's atoms differ by 0.05 e or more.", "A Bader charge is not an oxidation state: in a salt it's usually smaller, and in an alloy it also counts how the atoms share the space.", "Our own script averages the atoms' charges, and gives any maximum of the density on a bond between two like atoms of a non-metal or metalloid to those atoms.", "Electrons between the atoms, as in an electride, count as an atom's unless the density has a maximum there.", "The values leave out spin–orbit coupling.", "The remaining notes are on the crystal's structure and ground state.", "r²SCAN can give a metal moments that are too large, or that the real one lacks, and can choose the wrong order."], "caution": "The crystal's structure or ground state is in some doubt; see the notes after the results.", "structure": {"origin_choice": 2, "cell": {"a": 3.39, "c": 14.664}, "sites": [["Ti", "2c", 0.25, 0.25, 0.056], ["Ti", "2c", 0.25, 0.25, 0.6486], ["Au", "2c", 0.25, 0.25, 0.2549], ["Au", "2c", 0.25, 0.25, 0.4487], ["Au", "2c", 0.25, 0.25, 0.8525]], "relaxed_in": "r²SCAN", "starting_structure": "a guess, made by putting other elements into another crystal's structure, and relaxing or resizing it with learned potentials"}, "values": {"mean_charges_e": {"Ti": 1.31, "Au": -0.88}, "charges_of_unlike_sites_e": {"Ti1": 1.06, "Ti2": 1.57, "Au1": -0.81, "Au2": -0.78, "Au3": -1.03}, "mean_basin_volumes_Å3": {"Ti": 11.2, "Au": 20.6}}, "ground_state": {"method": "r²SCAN", "program": "our DFT code", "energy_above_hull_meV_per_atom": 8, "magnetic_order": "antiferromagnetic"}, "notes_on_the_results": {"notes": ["The remaining notes are on the crystal's structure and ground state.", "Learned potentials relaxed some other structures of this formula and put them higher, and DFT didn't calculate them, so one may still be lower."]}, "run_times": {"this_property": ["Our DFT code, r²SCAN single point with Bader charges (20 atoms, 256 k-points, spin-polarised): 45 s on 16 vCPUs (AMD EPYC)."]}}